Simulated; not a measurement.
{"material": "P4/mbm Nb₃B₂(100) on I-42d ZnSnSb₂(100)", "family": "metals on semiconductors and insulators", "design": {"substrate": "ZnSnSb2", "film": "Nb3B2", "fit": 1}, "method": "One abrupt interface between two stoichiometric slabs in vacuum, at 0 K, with the film strained to the substrate. Indices are on the axes of each space group's standard setting. Each crystal was relaxed beforehand in r²SCAN+rVV10 in VASP. The learned potential PET-MAD ranked its faces and endings, and with D3 chose the arrangement, and but for magnetic metals and some other magnets set the film's thinning and inner displacements and each slab's far face, which DFT holds as they are. r²SCAN+rVV10 in our DFT code (PAW, 480 eV, dipole correction) relaxed up to 6 Å on each side of the interface, and the same atoms of each slab alone, for up to three pairs of endings. The values are those of the pair with the highest work of separation less the cost of its two cuts, which is the potential's less what the bare slabs gain in DFT. Band edges are those of the unstrained bulk crystals in HSE06, plus any spin–orbit shift from r²SCAN in VASP, lined up by the atoms' potentials in each slab's middle, and followed to the interface along any field there.", "check_against_measurements": {"summary": "The barriers were compared with published measurements on 249 pairs, whatever face was measured and with a pair's two barriers related by its measured gap, and were 0.45 eV off for electrons and 0.53 for holes (root mean square), with the largest misses on wide gaps. Their differences between two substrates under one metal beat predicting none, though for electrons only narrowly without the gaps of over 5 eV, but those between two metals on one substrate didn't: they were 0.44 eV off against 0.38, though 70% of those measured at 0.2 eV or more had the right sign. The works were compared with those of 62 pairs, mostly from liquid drops on ceramics or glass and then raised by 28% (the median by which the solid metals' calculated surface energies exceed their liquids' measured surface tensions), and were 0.76 J/m² too high on average, most of all on nitrides, SiC and diamond, and their differences were worse than predicting none (1.04 against 0.54 J/m²). The dipole is unchecked. Where two metals' barriers were calculated to differ by 0.65 eV or more, the measured difference was typically a third of that, so a ranking of metals is the calculation's, and may not hold in real contacts. The 25 electron barriers that were calculated at 0.6 eV or less, with 1.5 eV or more for holes, were 0.5 eV too low on average. About a fifth of the library was added after this comparison: most of its magnets, ordered alloys and semimetals, every crystal of over 24 atoms, and those with Pr, Nd or a noble gas. Eleven electron barriers with those metals, seven of them Cr's, were then 0.77 eV off, or 0.43 without Cr on BN, which was 2.2 eV too low. Three more were stopped unfinished.", "properties": {"electron barrier": {"bar": "missed, with an error in a change of substrate of 0.63 eV, against a bar of 0.40 and 1.31 for predicting no change", "least_change_taken_as_resolved": "0.65 eV"}, "hole barrier": {"bar": "missed, with an error in a change of substrate of 0.80 eV, against a bar of 0.40 and 1.71 for predicting no change", "least_change_taken_as_resolved": "0.8 eV"}}, "failed": {"a barrier's change between two metals on one substrate": "an error of 0.44 eV, against a bar of 0.40 and 0.38 for predicting no change", "work of separation": "an error in a change of 1.04 J/m², against a bar of 0.45 and 0.54 for predicting no change"}}, "warnings": ["Nothing tests how far the two crystals would react in time, or whether this interface could be grown. Other faces, endings or oxygen contents can give very different values."], "caution": "Some of these results are doubtful; see the notes after them.", "substrate": {"formula": "ZnSnSb2", "space_group": "I-42d", "lattice_lengths_A": [6.287, 6.287, 12.616], "face": "(100)", "cells_in_the_ending": 1, "outer_planes_before_relaxing": "Sb₂, Zn₂Sn₂ at 1.7 Å (the cut goes through a plane of Sb₃, and leaves it partly filled, with Sb₂)", "on_the_relaxed_bare_face": "each element's outermost atom lies at a depth of 0.0 Å for Sb, 1.7 Å for Sn and 1.8 Å for Zn", "hse06_gap_eV": 0.36, "r2scan_rvv10_gap_without_spin_orbit_coupling_eV": 0.23, "spin_orbit_coupling_included": true, "bare_ionisation_energy_eV": 4.48, "bare_electron_affinity_eV": 4.12}, "film": {"formula": "Nb3B2", "space_group": "P4/mbm", "lattice_lengths_A": [6.195, 6.195, 3.289], "face": "(100)", "cells_in_the_ending": 1, "outer_planes_before_relaxing": "Nb, B at 0.7 Å, Nb at 1.1 Å, Nb at 2.0 Å", "on_the_relaxed_bare_face": "each element's outermost atom lies at a depth of 0.0 Å for Nb and 0.9 Å for B", "note": "The lattice lengths are the unstrained crystal's, and the bare levels the strained film's.", "bare_work_function_eV": 3.48}, "fit": "4 cells of Nb₃B₂(100) on 1 of ZnSnSb₂(100), with [010] along [010], in 79.3 Å² and 136 atoms; the film is strained by +1.5% and −4.1% in the plane and +1.1% along its normal", "values": {"electron_barrier_eV": 0.43, "hole_barrier_eV": -0.06, "work_of_separation_J_per_m2": 2.72, "shortest_distance_across_A": 2.13, "interface_dipole_eV": -1.06}, "standard_errors": {"electron_barrier_eV": 0.2, "hole_barrier_eV": 0.2, "interface_dipole_eV": 0.2}, "definitions": {"electron_barrier_eV": "The substrate's conduction edge less the Fermi level.", "hole_barrier_eV": "The Fermi level less the substrate's valence edge.", "work_of_separation_J_per_m2": "The energy to part the interface into two relaxed slabs, with the film still strained.", "shortest_distance_across_A": "The shortest distance between an atom of the substrate and one of the film.", "interface_dipole_eV": "How far joining raises the film's levels against the substrate's, from where a common vacuum level puts them.", "standard_errors": "Rough allowances for tied endings, a field in a slab, charge in r²SCAN's bands or a semimetal's gap on the k-mesh. They aren't statistical, and leave out the method's own error."}, "search": ["the learned potential PET-MAD, with D3's dispersion, relaxed 48 placings of 3 pairs of endings, and has a work of separation of 2.92 J/m² for this one", "ZnSnSb₂ ends, before relaxing and in one cell of its face, in Sb₂, Zn₂Sn₂ at 1.7 Å (the cut goes through a plane of Sb₃, and leaves it partly filled, with Sb₂)", "Nb₃B₂ ends, before relaxing and in one cell of its face, in Nb, B at 0.7 Å, Nb at 1.1 Å, Nb at 2.0 Å"], "other_endings": ["in the same DFT with Nb₃B₂ ending in Nb, B at 0.5 Å, Nb at 1.1 Å, B at 1.8 Å, which ranks 0.17 J/m² behind: electron barrier 0.33 eV, hole barrier 0.04 eV, dipole −0.43 eV and work of separation 2.31 J/m², with a bare work function of 4.02 eV for Nb₃B₂ and B–Zn nearest across (its joined cell's furthest atom, of Sb, moved 2.73 Å; less sure, for a rearranged joined cell and a rearranged bare slab)", "in the same DFT with Nb₃B₂ ending in B, Nb at 0.5 Å, Nb at 1.3 Å, B at 1.8 Å, which ranks 0.79 J/m² behind: electron barrier 0.54 eV, hole barrier −0.17 eV, dipole −0.12 eV and work of separation 1.94 J/m², with a bare work function of 4.53 eV for Nb₃B₂ and B–Zn nearest across (its joined cell's furthest atom, of Sn, moved 2.69 Å; less sure, for charge in r²SCAN's own bands, a negative barrier, a rearranged joined cell, a rearranged bare slab and the start of a reaction or of mixing)"], "bonding": "shortest distance across 2.13 Å (B–Zn, the film's atom first); contacts within 1.17 times their covalent radii and 0.7 Å of both atoms' shortest: B–Zn 3.8 per nm² at 2.13–2.37 Å, B–Sb 2.5 per nm² at 2.35–2.36 Å, B–Sn 2.5 per nm² at 2.39–2.49 Å, Nb–Zn 6.3 per nm² at 2.68–2.77 Å, Nb–Sb 15.1 per nm² at 2.77–3.29 Å, Nb–Sn 7.6 per nm² at 2.81–3.35 Å", "structure": {"cell_A": [[6.287, 0.0, 0.0], [0.0, 12.616, 0.0], [0.0, 0.0, 48.0]], "symbols": "Sb Sb Zn Zn Sn Sn Sb Sb Sb Sb Zn Zn Sn Sn Sb Sb Sb Sb Zn Zn Sn Sn Sb Sb Sb Sb Zn Zn Sn Sn Sb Sb Sb Sb Zn Zn Sn Sn Sb Sb Sb Sb Zn Zn Sn Sn Sb Sb Sb Sb Zn Zn Sn Sn Sb Sb B Nb Nb B Nb B Nb Nb B Nb B Nb Nb B Nb B Nb Nb B Nb B Nb Nb B Nb B Nb Nb B Nb B Nb Nb B Nb B Nb Nb B Nb B Nb Nb B Nb B Nb Nb B Nb B Nb Nb B Nb B Nb Nb B Nb B Nb Nb B Nb B Nb Nb B Nb B Nb Nb B Nb B Nb Nb B Nb", "substrate_atoms": 56, "positions_from_the_learned_potential_A": [[5.5, 4.49, 7.3], [1.2, 2.34, 7.26], [2.34, 8.56, 9.39], [0.42, 0.64, 9.09], [3.28, 3.42, 8.94], [0.52, 6.52, 9.01], [1.5, 11.02, 10.18], [4.62, 7.72, 10.43], [4.75, 1.57, 10.51], [1.66, 4.73, 10.85], [6.25, 3.11, 12.05], [3.2, 6.33, 12.13], [6.22, 9.46, 12.01], [3.09, 12.53, 12.05], [4.72, 4.73, 13.47], [1.4, 1.58, 13.63], [1.74, 7.88, 13.63], [4.72, 11.04, 13.8], [3.14, 9.46, 15.21], [0.0, 0.0, 15.21], [3.14, 3.15, 15.21], [0.0, 6.31, 15.21], [1.57, 11.04, 16.61], [4.55, 7.88, 16.78], [4.88, 1.58, 16.78], [1.57, 4.73, 16.95], [0.0, 3.15, 18.35], [3.14, 6.31, 18.35], [0.0, 9.46, 18.35], [3.14, 0.0, 18.35], [4.72, 4.73, 19.75], [1.4, 1.58, 19.92], [1.74, 7.88, 19.92], [4.72, 11.04, 20.09], [3.14, 9.46, 21.49], [0.0, 0.0, 21.49], [3.14, 3.15, 21.49], [0.0, 6.31, 21.49], [1.57, 11.04, 22.9], [4.55, 7.88, 23.06], [4.88, 1.58, 23.06], [1.57, 4.73, 23.23], [5.94, 3.46, 24.53], [2.68, 6.79, 24.5], [0.59, 8.77, 24.58], [3.36, 12.4, 24.54], [4.27, 5.0, 25.88], [2.55, 0.2, 27.19], [3.36, 9.04, 26.55], [5.38, 10.92, 26.0], [1.97, 9.55, 28.67], [0.52, 11.5, 28.15], [2.08, 3.08, 28.27], [5.8, 6.99, 27.13], [5.74, 2.71, 27.25], [2.08, 6.38, 28.37], [0.45, 4.82, 40.74], [2.1, 6.39, 40.52], [5.28, 6.4, 39.76], [3.5, 4.82, 39.19], [1.06, 4.82, 38.53], [4.86, 4.82, 37.95], [3.1, 6.4, 37.43], [6.21, 6.4, 36.58], [1.73, 4.82, 36.09], [4.21, 4.82, 35.46], [0.41, 4.82, 34.8], [2.2, 6.39, 34.33], [5.33, 6.39, 33.45], [3.57, 4.82, 32.98], [1.07, 4.82, 32.33], [4.91, 4.81, 31.64], [3.14, 6.39, 31.23], [6.21, 6.4, 30.34], [1.82, 4.79, 30.07], [4.25, 4.75, 28.93], [0.45, 7.97, 40.74], [2.1, 9.55, 40.52], [5.28, 9.55, 39.76], [3.5, 7.97, 39.19], [1.06, 7.97, 38.53], [4.86, 7.97, 37.95], [3.1, 9.55, 37.43], [6.21, 9.55, 36.58], [1.73, 7.97, 36.09], [4.21, 7.97, 35.46], [0.41, 7.97, 34.8], [2.19, 9.55, 34.33], [5.33, 9.54, 33.46], [3.56, 7.97, 32.99], [1.06, 7.96, 32.33], [4.89, 7.98, 31.65], [3.12, 9.56, 31.25], [6.21, 9.58, 30.39], [1.78, 7.99, 30.09], [4.2, 8.07, 29.17], [0.45, 11.13, 40.74], [2.1, 0.09, 40.52], [5.28, 0.09, 39.76], [3.5, 11.13, 39.19], [1.06, 11.13, 38.53], [4.86, 11.13, 37.95], [3.1, 0.09, 37.43], [6.21, 0.09, 36.58], [1.73, 11.13, 36.09], [4.21, 11.13, 35.46], [0.41, 11.12, 34.8], [2.19, 0.09, 34.34], [5.34, 0.09, 33.47], [3.56, 11.12, 33.01], [1.06, 11.12, 32.35], [4.89, 11.13, 31.69], [3.12, 0.08, 31.27], [6.23, 0.1, 30.47], [1.83, 11.18, 30.06], [4.16, 11.14, 28.94], [0.45, 1.67, 40.74], [2.1, 3.24, 40.52], [5.28, 3.24, 39.76], [3.5, 1.66, 39.19], [1.06, 1.66, 38.53], [4.86, 1.67, 37.95], [3.1, 3.24, 37.43], [6.21, 3.24, 36.58], [1.73, 1.67, 36.09], [4.21, 1.67, 35.46], [0.41, 1.66, 34.8], [2.2, 3.24, 34.33], [5.34, 3.25, 33.46], [3.57, 1.67, 33.01], [1.07, 1.69, 32.37], [4.89, 1.66, 31.67], [3.15, 3.24, 31.22], [6.25, 3.21, 30.34], [1.82, 1.62, 30.15], [4.18, 1.45, 29.15]], "relaxed_positions_A": [[5.5, 4.49, 7.3], [1.2, 2.34, 7.26], [2.34, 8.56, 9.39], [0.42, 0.64, 9.09], [3.28, 3.42, 8.94], [0.52, 6.52, 9.01], [1.5, 11.02, 10.18], [4.62, 7.72, 10.43], [4.75, 1.57, 10.51], [1.66, 4.73, 10.85], [6.25, 3.11, 12.05], [3.2, 6.33, 12.13], [6.22, 9.46, 12.01], [3.09, 12.53, 12.05], [4.72, 4.73, 13.47], [1.4, 1.58, 13.63], [1.74, 7.88, 13.63], [4.72, 11.04, 13.8], [3.14, 9.46, 15.21], [0.0, 0.0, 15.21], [3.14, 3.15, 15.21], [0.0, 6.31, 15.21], [1.57, 11.04, 16.61], [4.55, 7.88, 16.78], [4.88, 1.58, 16.78], [1.57, 4.73, 16.95], [0.0, 3.15, 18.35], [3.14, 6.31, 18.35], [0.0, 9.46, 18.35], [3.14, 0.0, 18.35], [4.72, 4.73, 19.75], [1.4, 1.58, 19.92], [1.74, 7.88, 19.92], [4.72, 11.04, 20.09], [3.14, 9.46, 21.49], [0.0, 0.0, 21.49], [3.14, 3.15, 21.49], [0.0, 6.31, 21.49], [1.57, 11.04, 22.9], [4.55, 7.88, 23.06], [4.88, 1.58, 23.06], [1.57, 4.73, 23.23], [5.9, 3.51, 24.49], [2.67, 6.78, 24.49], [0.63, 8.73, 24.54], [3.37, 12.4, 24.55], [4.32, 5.04, 25.95], [2.53, 0.22, 27.2], [3.29, 9.07, 26.57], [5.36, 10.86, 25.99], [1.91, 9.58, 28.67], [0.47, 11.58, 28.14], [2.1, 3.07, 28.31], [5.82, 7.1, 27.12], [5.75, 2.76, 27.34], [2.06, 6.4, 28.39], [0.45, 4.82, 40.78], [2.09, 6.39, 40.56], [5.28, 6.4, 39.8], [3.5, 4.82, 39.23], [1.05, 4.82, 38.56], [4.86, 4.82, 37.99], [3.09, 6.4, 37.47], [6.21, 6.39, 36.62], [1.72, 4.82, 36.13], [4.2, 4.82, 35.5], [0.4, 4.81, 34.84], [2.19, 6.39, 34.36], [5.33, 6.39, 33.49], [3.56, 4.81, 33.0], [1.06, 4.82, 32.36], [4.91, 4.82, 31.64], [3.13, 6.39, 31.25], [6.2, 6.39, 30.37], [1.79, 4.79, 30.09], [4.23, 4.79, 28.96], [0.45, 7.97, 40.78], [2.09, 9.55, 40.56], [5.28, 9.55, 39.8], [3.5, 7.97, 39.23], [1.05, 7.97, 38.56], [4.86, 7.97, 37.99], [3.09, 9.55, 37.47], [6.21, 9.55, 36.62], [1.72, 7.97, 36.13], [4.2, 7.97, 35.5], [0.4, 7.97, 34.84], [2.19, 9.55, 34.36], [5.32, 9.54, 33.51], [3.54, 7.97, 33.02], [1.04, 7.96, 32.36], [4.89, 7.97, 31.67], [3.11, 9.57, 31.27], [6.16, 9.58, 30.42], [1.76, 8.0, 30.09], [4.16, 8.1, 29.19], [0.45, 11.13, 40.78], [2.09, 0.09, 40.56], [5.28, 0.09, 39.8], [3.5, 11.13, 39.23], [1.05, 11.13, 38.56], [4.86, 11.13, 37.99], [3.09, 0.09, 37.47], [6.21, 0.09, 36.62], [1.72, 11.13, 36.13], [4.2, 11.13, 35.5], [0.4, 11.12, 34.84], [2.19, 0.09, 34.37], [5.33, 0.09, 33.53], [3.55, 11.12, 33.05], [1.04, 11.12, 32.38], [4.88, 11.13, 31.71], [3.12, 0.07, 31.3], [6.18, 0.09, 30.5], [1.79, 11.2, 30.07], [4.16, 11.12, 28.99], [0.45, 1.67, 40.78], [2.09, 3.24, 40.56], [5.28, 3.24, 39.8], [3.5, 1.66, 39.23], [1.05, 1.66, 38.56], [4.86, 1.67, 37.99], [3.09, 3.24, 37.47], [6.21, 3.24, 36.62], [1.72, 1.67, 36.13], [4.2, 1.67, 35.5], [0.4, 1.66, 34.84], [2.2, 3.25, 34.36], [5.33, 3.25, 33.49], [3.55, 1.67, 33.04], [1.05, 1.68, 32.4], [4.89, 1.67, 31.69], [3.14, 3.23, 31.23], [6.23, 3.21, 30.36], [1.81, 1.6, 30.16], [4.18, 1.42, 29.2]], "largest_force_eV_per_A": 0.035}, "notes_on_the_results": {"known_limit": "Against measurements of liquid metals on crystals with a gap, this method's works of separation did worse than predicting no change. They are those of ideal, clean faces, and can be many times the measured ones, above all on diamond, SiC and nitrides. Our DFT code often warns that a k-mesh, which is shifted off Γ, lacks the crystal's symmetry. For 107 bulk crystals with that warning, the HSE06 gaps were within 0.1 eV of VASP's. Its effect on the slabs is untested. ", "warnings": ["ZnSnSb₂'s bare levels, and so the dipole, are those of its partly filled plane, and may be far from a real surface's. So may the line-up, where the crystals hardly bond.", "r²SCAN all but closes ZnSnSb₂'s gap, so its edges are less sure.", "The Fermi level has reached r²SCAN's own valence band, whose carriers hold it back, so the barriers are less sure. The edges are read just behind the relaxed atoms.", "A negative barrier's size isn't reliable, since the edges were corrected after the charge had settled, and the k-mesh misses the band's extremum. It means that there is little or no barrier, and that the other is about the gap.", "The joined cell has rearranged, moving an atom of Sb in ZnSnSb₂ by 2.5 Å, and another search could end elsewhere.", "Alone, the slab of ZnSnSb₂ has rearranged, moving an atom of Zn by 1.3 Å. Its bare levels are that slab's, and the work is measured against it."]}, "run_times": ["structure search with the learned potential PET-MAD and D3 (136 atoms): 548 s on 16 vCPUs (AMD EPYC).", "r²SCAN+rVV10 potentials and edges of a bulk crystal in our DFT code (8 atoms): 10 s on 16 vCPUs (AMD EPYC).", "HSE06 band edges of a bulk crystal in our DFT code (8 atoms): 34 s on 16 vCPUs (Intel Xeon).", "r²SCAN+rVV10 relaxation of a slab in our DFT code, 7 runs (56 to 136 atoms): 98 to 751 s each on 16 vCPUs (AMD EPYC, Intel Xeon).", "r²SCAN+rVV10 single point of a slab in our DFT code, 3 runs (136 atoms): 198 to 229 s each on 60 vCPUs (AMD EPYC, Intel Xeon).", "r²SCAN+rVV10 single point of a slab in our DFT code, 4 runs (56 to 80 atoms): 95 to 110 s each on 16 vCPUs (AMD EPYC, Intel Xeon)."]}